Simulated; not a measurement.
{"material": "P-6m2 MoP(10-10) on Pm-3m Ca₃PN(110)", "family": "metals on semiconductors and insulators", "design": {"substrate": "Ca3PN", "film": "MoP", "fit": 1}, "method": "One abrupt interface between two stoichiometric slabs in vacuum, at 0 K, with the film strained to the substrate. Indices are on the axes of each space group's standard setting. Each crystal was relaxed beforehand in r²SCAN+rVV10 in VASP. The learned potential PET-MAD ranked its faces and endings, and with D3 chose the arrangement, and but for magnetic metals and some other magnets set the film's thinning and inner displacements and each slab's far face, which DFT holds as they are. r²SCAN+rVV10 in our DFT code (PAW, 480 eV, dipole correction) relaxed up to 6 Å on each side of the interface, and the same atoms of each slab alone, for up to three pairs of endings. The values are those of the pair with the highest work of separation less the cost of its two cuts, which is the potential's less what the bare slabs gain in DFT. Band edges are those of the unstrained bulk crystals in HSE06, plus any spin–orbit shift from r²SCAN in VASP, lined up by the atoms' potentials in each slab's middle, and followed to the interface along any field there.", "check_against_measurements": {"summary": "The barriers were compared with published measurements on 249 pairs, whatever face was measured and with a pair's two barriers related by its measured gap, and were 0.45 eV off for electrons and 0.53 for holes (root mean square), with the largest misses on wide gaps. Their differences between two substrates under one metal beat predicting none, though for electrons only narrowly without the gaps of over 5 eV, but those between two metals on one substrate didn't: they were 0.44 eV off against 0.38, though 70% of those measured at 0.2 eV or more had the right sign. The works were compared with those of 62 pairs, mostly from liquid drops on ceramics or glass and then raised by 28% (the median by which the solid metals' calculated surface energies exceed their liquids' measured surface tensions), and were 0.76 J/m² too high on average, most of all on nitrides, SiC and diamond, and their differences were worse than predicting none (1.04 against 0.54 J/m²). The dipole is unchecked. Where two metals' barriers were calculated to differ by 0.65 eV or more, the measured difference was typically a third of that, so a ranking of metals is the calculation's, and may not hold in real contacts. The 25 electron barriers that were calculated at 0.6 eV or less, with 1.5 eV or more for holes, were 0.5 eV too low on average. About a fifth of the library was added after this comparison: most of its magnets, ordered alloys and semimetals, every crystal of over 24 atoms, and those with Pr, Nd or a noble gas. Eleven electron barriers with those metals, seven of them Cr's, were then 0.77 eV off, or 0.43 without Cr on BN, which was 2.2 eV too low. Three more were stopped unfinished.", "properties": {"electron barrier": {"bar": "missed, with an error in a change of substrate of 0.63 eV, against a bar of 0.40 and 1.31 for predicting no change", "least_change_taken_as_resolved": "0.65 eV"}, "hole barrier": {"bar": "missed, with an error in a change of substrate of 0.80 eV, against a bar of 0.40 and 1.71 for predicting no change", "least_change_taken_as_resolved": "0.8 eV"}}, "failed": {"a barrier's change between two metals on one substrate": "an error of 0.44 eV, against a bar of 0.40 and 0.38 for predicting no change", "work of separation": "an error in a change of 1.04 J/m², against a bar of 0.45 and 0.54 for predicting no change"}}, "known_limit": "Against measurements of liquid metals on crystals with a gap, this method's works of separation did worse than predicting no change. They are those of ideal, clean faces, and can be many times the measured ones, above all on diamond, SiC and nitrides.", "warnings": ["Nothing tests how far the two crystals would react in time, or whether this interface could be grown. Other faces, endings or oxygen contents can give very different values."], "caution": "Some of these results are doubtful; see the notes after them.", "substrate": {"formula": "Ca3PN", "space_group": "Pm-3m", "lattice_lengths_A": [4.697, 4.697, 4.697], "face": "(110)", "cells_in_the_ending": 1, "outer_planes_before_relaxing": "Ca, CaPN at 1.7 Å (the cut goes through a plane of Ca₂, and leaves it partly filled, with Ca)", "on_the_relaxed_bare_face": "each element's outermost atom lies at a depth of 0.0 Å for Ca, 1.0 Å for N and 1.3 Å for P", "hse06_gap_eV": 1.62, "r2scan_rvv10_gap_without_spin_orbit_coupling_eV": 1.11, "spin_orbit_coupling_included": false, "bare_ionisation_energy_eV": 2.18, "bare_electron_affinity_eV": 0.56}, "film": {"formula": "MoP", "space_group": "P-6m2", "lattice_lengths_A": [3.229, 3.229, 3.18], "face": "(10-10)", "cells_in_the_ending": 1, "outer_planes_before_relaxing": "P, Mo at 0.9 Å, P at 2.8 Å", "on_the_relaxed_bare_face": "each element's outermost atom lies at a depth of 0.0 Å for P and 1.0 Å for Mo", "note": "The lattice lengths are the unstrained crystal's, and the bare levels the strained film's.", "bare_work_function_eV": 5.42}, "fit": "6 cells of MoP(10-10) on 2 of Ca₃PN(110), with [1-210] along [1-10], in 62.4 Å² and 130 atoms; the film is strained by +2.9% and −1.5% in the plane and +0.0% along its normal", "values": {"electron_barrier_eV": 1.69, "hole_barrier_eV": -0.07, "work_of_separation_J_per_m2": 1.24, "shortest_distance_across_A": 2.82, "interface_dipole_eV": 3.17}, "standard_errors": {"electron_barrier_eV": 0.2, "hole_barrier_eV": 0.2, "interface_dipole_eV": 0.2}, "definitions": {"electron_barrier_eV": "The substrate's conduction edge less the Fermi level.", "hole_barrier_eV": "The Fermi level less the substrate's valence edge.", "work_of_separation_J_per_m2": "The energy to part the interface into two relaxed slabs, with the film still strained.", "shortest_distance_across_A": "The shortest distance between an atom of the substrate and one of the film.", "interface_dipole_eV": "How far joining raises the film's levels against the substrate's, from where a common vacuum level puts them.", "standard_errors": "Rough allowances for tied endings, a field in a slab, charge in r²SCAN's bands or a semimetal's gap on the k-mesh. They aren't statistical, and leave out the method's own error."}, "search": ["the learned potential PET-MAD, with D3's dispersion, relaxed 32 placings, and has a work of separation of 1.70 J/m² for this one", "Ca₃PN ends, before relaxing and in one cell of its face, in Ca, CaPN at 1.7 Å (the cut goes through a plane of Ca₂, and leaves it partly filled, with Ca)", "MoP ends, before relaxing and in one cell of its face, in P, Mo at 0.9 Å, P at 2.8 Å"], "other_endings": [], "bonding": "shortest distance across 2.82 Å (P–Ca, the film's atom first); contacts within 1.17 times their covalent radii and 0.7 Å of both atoms' shortest: P–Ca 12.8 per nm² at 2.82–3.29 Å, Mo–Ca 1.6 per nm² at 3.28 Å", "structure": {"cell_A": [[0.0, 6.643, 0.0], [-9.395, 0.0, 0.0], [0.0, 0.0, 50.4]], "symbols": "Ca Ca P N Ca Ca Ca P N Ca Ca Ca P N Ca Ca Ca P N Ca Ca Ca P N Ca Ca Ca P N Ca Ca Ca P N Ca Ca Ca P N Ca Ca Ca P N Ca Ca Ca P N Ca Ca Ca P N Ca Ca Ca P N Ca Ca Ca P N Ca Ca Ca P N Ca Mo P Mo P Mo P Mo P Mo P Mo P Mo P Mo P Mo P Mo P Mo P Mo P Mo P Mo P Mo P Mo P Mo P Mo P Mo P Mo P Mo P Mo P Mo P Mo P Mo P Mo P Mo P Mo P Mo P Mo P", "substrate_atoms": 70, "positions_from_the_learned_potential_A": [[-2.35, 5.43, 7.01], [-4.7, 3.08, 8.04], [-4.7, 6.52, 8.35], [-2.35, 3.47, 8.07], [-2.35, 1.42, 9.53], [-2.35, 4.7, 10.04], [-4.7, 0.04, 11.44], [-4.7, 3.27, 11.5], [-2.35, 6.62, 11.42], [-2.35, 4.98, 13.08], [-2.35, 1.66, 13.08], [-4.7, 3.32, 14.74], [-4.7, 0.0, 14.74], [-2.35, 3.32, 14.74], [-2.35, 1.66, 16.4], [-2.35, 4.98, 16.4], [-4.7, 0.0, 18.06], [-4.7, 3.32, 18.06], [-2.35, 0.0, 18.06], [-2.35, 4.98, 19.72], [-2.35, 1.66, 19.72], [-4.7, 3.32, 21.38], [-4.7, 0.0, 21.38], [-2.35, 3.32, 21.38], [-2.35, 1.66, 23.04], [-2.35, 4.98, 23.04], [-4.7, 0.02, 24.74], [-4.7, 3.32, 24.42], [-2.35, 6.61, 24.69], [-2.35, 4.63, 26.18], [-2.35, 1.42, 26.66], [-4.7, 2.74, 28.79], [-4.71, 6.51, 27.69], [-2.35, 3.33, 28.1], [-2.34, 5.47, 29.15], [-7.05, 5.43, 7.01], [-0.0, 3.08, 8.04], [-0.01, 6.52, 8.35], [-7.05, 3.47, 8.07], [-7.05, 1.42, 9.53], [-7.05, 4.7, 10.04], [-0.0, 0.04, 11.44], [-0.01, 3.27, 11.5], [-7.05, 6.62, 11.42], [-7.05, 4.98, 13.08], [-7.05, 1.66, 13.08], [0.0, 3.32, 14.74], [0.0, 0.0, 14.74], [-7.05, 3.32, 14.74], [-7.05, 1.66, 16.4], [-7.05, 4.98, 16.4], [0.0, 0.0, 18.06], [0.0, 3.32, 18.06], [-7.05, 0.0, 18.06], [-7.05, 4.98, 19.72], [-7.05, 1.66, 19.72], [0.0, 3.32, 21.38], [0.0, 0.0, 21.38], [-7.05, 3.32, 21.38], [-7.05, 1.66, 23.04], [-7.05, 4.98, 23.04], [-9.39, 0.02, 24.74], [-0.01, 3.32, 24.42], [-7.05, 6.61, 24.69], [-7.03, 4.64, 26.22], [-7.05, 1.41, 26.67], [-9.39, 2.74, 28.78], [-9.39, 6.52, 27.69], [-7.05, 3.31, 28.1], [-7.05, 5.36, 29.26], [-3.92, 5.6, 43.39], [-5.49, 3.94, 42.72], [-3.92, 3.94, 40.8], [-5.49, 2.28, 39.89], [-3.92, 5.6, 38.01], [-5.49, 3.94, 37.09], [-3.92, 3.93, 35.23], [-5.5, 2.28, 34.3], [-3.93, 2.27, 32.48], [-5.48, 3.96, 31.44], [-3.92, 2.28, 43.39], [-5.49, 0.62, 42.72], [-3.92, 0.62, 40.8], [-5.49, 5.6, 39.89], [-3.92, 2.28, 38.01], [-5.49, 0.62, 37.09], [-3.92, 0.62, 35.23], [-5.48, 5.6, 34.31], [-3.92, 5.6, 32.49], [-5.49, 0.61, 31.41], [-7.06, 5.6, 43.39], [-8.62, 3.94, 42.72], [-7.06, 3.94, 40.8], [-8.62, 2.28, 39.89], [-7.06, 5.6, 38.01], [-8.62, 3.94, 37.09], [-7.06, 3.94, 35.23], [-8.61, 2.28, 34.3], [-7.05, 2.25, 32.46], [-8.62, 3.96, 31.44], [-7.06, 2.28, 43.39], [-8.62, 0.62, 42.72], [-7.06, 0.62, 40.8], [-8.62, 5.6, 39.89], [-7.06, 2.28, 38.01], [-8.62, 0.62, 37.09], [-7.06, 0.62, 35.23], [-8.63, 5.6, 34.31], [-7.05, 5.61, 32.5], [-8.63, 0.61, 31.41], [-0.79, 5.6, 43.39], [-2.36, 3.94, 42.72], [-0.79, 3.94, 40.8], [-2.36, 2.28, 39.89], [-0.79, 5.6, 38.01], [-2.36, 3.94, 37.09], [-0.79, 3.93, 35.23], [-2.36, 2.27, 34.3], [-0.78, 2.26, 32.48], [-2.36, 3.89, 31.5], [-0.79, 2.28, 43.39], [-2.36, 0.62, 42.72], [-0.79, 0.62, 40.8], [-2.36, 5.6, 39.89], [-0.79, 2.28, 38.01], [-2.36, 0.62, 37.09], [-0.79, 0.62, 35.23], [-2.36, 5.6, 34.32], [-0.8, 5.6, 32.49], [-2.36, 0.64, 31.44]], "relaxed_positions_A": [[-2.35, 5.43, 7.01], [-4.7, 3.08, 8.04], [-4.7, 6.52, 8.35], [-2.35, 3.47, 8.07], [-2.35, 1.42, 9.53], [-2.35, 4.7, 10.04], [-4.7, 0.04, 11.44], [-4.7, 3.27, 11.5], [-2.35, 6.62, 11.42], [-2.35, 4.98, 13.08], [-2.35, 1.66, 13.08], [-4.7, 3.32, 14.74], [-4.7, 0.0, 14.74], [-2.35, 3.32, 14.74], [-2.35, 1.66, 16.4], [-2.35, 4.98, 16.4], [-4.7, 0.0, 18.06], [-4.7, 3.32, 18.06], [-2.35, 0.0, 18.06], [-2.35, 4.98, 19.72], [-2.35, 1.66, 19.72], [-4.7, 3.32, 21.38], [-4.7, 0.0, 21.38], [-2.35, 3.32, 21.38], [-2.35, 1.66, 23.04], [-2.35, 4.98, 23.04], [-4.7, 0.01, 24.74], [-4.69, 3.32, 24.46], [-2.35, 6.6, 24.7], [-2.35, 4.64, 26.2], [-2.35, 1.42, 26.67], [-4.72, 2.79, 28.75], [-4.71, 6.48, 27.69], [-2.35, 3.34, 28.09], [-2.35, 5.45, 29.19], [-7.05, 5.43, 7.01], [-0.0, 3.08, 8.04], [-0.01, 6.52, 8.35], [-7.05, 3.47, 8.07], [-7.05, 1.42, 9.53], [-7.05, 4.7, 10.04], [-0.0, 0.04, 11.44], [-0.01, 3.27, 11.5], [-7.05, 6.62, 11.42], [-7.05, 4.98, 13.08], [-7.05, 1.66, 13.08], [0.0, 3.32, 14.74], [0.0, 0.0, 14.74], [-7.05, 3.32, 14.74], [-7.05, 1.66, 16.4], [-7.05, 4.98, 16.4], [0.0, 0.0, 18.06], [0.0, 3.32, 18.06], [-7.05, 0.0, 18.06], [-7.05, 4.98, 19.72], [-7.05, 1.66, 19.72], [0.0, 3.32, 21.38], [0.0, 0.0, 21.38], [-7.05, 3.32, 21.38], [-7.05, 1.66, 23.04], [-7.05, 4.98, 23.04], [-9.39, 0.01, 24.74], [-0.0, 3.32, 24.46], [-7.05, 6.61, 24.69], [-7.04, 4.67, 26.23], [-7.05, 1.41, 26.66], [-9.38, 2.79, 28.75], [-9.39, 6.48, 27.69], [-7.05, 3.31, 28.1], [-7.05, 5.38, 29.28], [-3.92, 5.63, 43.45], [-5.49, 3.96, 42.77], [-3.92, 3.97, 40.86], [-5.49, 2.31, 39.94], [-3.92, 5.63, 38.07], [-5.49, 3.97, 37.15], [-3.93, 3.96, 35.28], [-5.5, 2.31, 34.36], [-3.94, 2.29, 32.53], [-5.48, 3.99, 31.49], [-3.92, 2.3, 43.45], [-5.49, 0.64, 42.77], [-3.92, 0.64, 40.86], [-5.49, 5.63, 39.94], [-3.92, 2.31, 38.07], [-5.49, 0.65, 37.15], [-3.93, 0.65, 35.28], [-5.49, 5.63, 34.38], [-3.92, 5.64, 32.55], [-5.5, 0.65, 31.46], [-7.06, 5.63, 43.45], [-8.62, 3.96, 42.77], [-7.06, 3.97, 40.86], [-8.62, 2.31, 39.94], [-7.06, 5.63, 38.07], [-8.62, 3.97, 37.15], [-7.06, 3.97, 35.28], [-8.61, 2.31, 34.36], [-7.06, 2.3, 32.52], [-8.63, 3.99, 31.48], [-7.06, 2.3, 43.45], [-8.62, 0.64, 42.77], [-7.06, 0.64, 40.86], [-8.62, 5.63, 39.94], [-7.06, 2.31, 38.07], [-8.62, 0.65, 37.15], [-7.06, 0.65, 35.28], [-8.62, 5.63, 34.38], [-7.06, 5.64, 32.55], [-8.61, 0.65, 31.46], [-0.79, 5.63, 43.45], [-2.36, 3.96, 42.77], [-0.79, 3.97, 40.86], [-2.36, 2.31, 39.94], [-0.79, 5.63, 38.07], [-2.36, 3.97, 37.15], [-0.79, 3.96, 35.28], [-2.36, 2.3, 34.36], [-0.78, 2.29, 32.53], [-2.36, 3.95, 31.58], [-0.79, 2.3, 43.45], [-2.36, 0.64, 42.77], [-0.79, 0.64, 40.86], [-2.36, 5.63, 39.94], [-0.79, 2.31, 38.07], [-2.36, 0.65, 37.15], [-0.79, 0.65, 35.28], [-2.36, 5.63, 34.38], [-0.8, 5.64, 32.55], [-2.36, 0.65, 31.5]], "largest_force_eV_per_A": 0.021}, "notes_on_the_results": {"warnings": ["Alone, the slab of Ca₃PN has states deep in its gap, as a face that isn't fully reconstructed does. Its bare levels, the dipole and the work may therefore be far from a real surface's, and so may the line-up where the crystals hardly bond.", "The Fermi level has reached r²SCAN's own valence band, whose carriers hold it back, so the barriers are less sure. The edges are read just behind the relaxed atoms.", "A negative barrier's size isn't reliable, since the edges were corrected after the charge had settled, and the k-mesh misses the band's extremum. It means that there is little or no barrier, and that the other is about the gap."]}, "run_times": ["structure search with the learned potential PET-MAD and D3 (130 atoms): 197 s on 16 vCPUs (AMD EPYC).", "r²SCAN+rVV10 potentials and edges of a bulk crystal in our DFT code (5 atoms): 4 s on 16 vCPUs (AMD EPYC).", "HSE06 band edges of a bulk crystal in our DFT code (5 atoms): 7 s on 16 vCPUs (AMD EPYC).", "r²SCAN+rVV10 relaxation of a slab in our DFT code, 3 runs (60 to 130 atoms): 163 to 554 s each on 16 vCPUs (Intel Xeon).", "r²SCAN+rVV10 single point of a slab in our DFT code, 3 runs (60 to 130 atoms): 68 to 1,137 s each on 16 vCPUs (Intel Xeon)."]}